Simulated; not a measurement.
{"series": "Adsorption of the chlorosilanes on fluorinated monoclinic HfO₂(-111), with 18.3 F per nm²", "what_changes": "the number of Cl", "about": "These values are gathered from the members' own records, and the series may have further members that aren't given here. A pair of members is compared in the methods that have both. The methods disagree on it if two put it in opposite orders, each by more than any stated margin, and it's otherwise too close to tell if one is within that margin. Signs are counted likewise. A percentage is null where the mean size is within the margin. Agreement between methods doesn't show that they're right.", "quantities": [{"quantity": "adsorption energy, in eV", "methods_and_checks": ["Plane-wave PAW DFT, with one adsorbate in a periodic slab's cell. A learned potential proposed the poses, r²SCAN+rVV10 relaxed the best, and the other functionals took its lowest structure, which they relaxed again on metals and left as it was elsewhere, so another form may be lower in them. Each value is for the lowest structure found in which the adsorbate stays whole, counted from the clean slab and the free adsorbate, and is negative for binding. A member that reacted in every start, or in effect in its lowest structure, is missing. Reactions weren't searched for and no barrier was calculated, so a member with no remark on a lower product may be only metastable too. Members can also differ in their cell, as each one's coverage shows, and unlike surfaces in their slab's thickness and in how fully they're ended."], "members": [{"member": "SiH4", "note": "0.8 per nm²; H partly bonded to the surface's Hf at 2.41 Å; counted from a metastable form of the clean slab; its class is unchecked against measurements", "r²SCAN+rVV10": -0.31, "rev-vdW-DF2": -0.22, "RPBE-D3": -0.15, "HSE06-D3": -0.37, "ωB97M-V": -0.34}, {"member": "SiH3Cl", "note": "0.8 per nm²; Cl partly bonded to the surface's Hf at 3.31 Å; counted from a metastable form of the clean slab; its class is unchecked against measurements", "r²SCAN+rVV10": -0.44, "rev-vdW-DF2": -0.33, "RPBE-D3": -0.24, "HSE06-D3": -0.5, "ωB97M-V": -0.48}, {"member": "SiCl4", "note": "0.8 per nm²; no bond to the surface; counted from a metastable form of the clean slab; its class is unchecked against measurements", "r²SCAN+rVV10": -0.46, "rev-vdW-DF2": -0.35, "RPBE-D3": -0.37, "HSE06-D3": -0.58, "ωB97M-V": -0.5}], "agreement": {"margin": 0.05, "all methods": {"on_each_member's_sign": {"agree": 3, "disagree": 0}, "on_each_pair's_order": {"agree": 2, "disagree": 0, "too_close_to_tell": 1}}, "rev-vdW-DF2 against r²SCAN+rVV10": {"on_each_member's_sign": {"agree": 3, "disagree": 0}, "on_each_pair's_order": {"agree": 2, "disagree": 0, "too_close_to_tell": 1}, "mean_difference": 0.103, "mean_absolute_difference_as_percent_of_the_mean_size": 25.6, "mean_absolute_difference_in_changes_between_members_as_percent_of_their_mean_size": 13.3}, "RPBE-D3 against r²SCAN+rVV10": {"on_each_member's_sign": {"agree": 3, "disagree": 0}, "on_each_pair's_order": {"agree": 2, "disagree": 0, "too_close_to_tell": 1}, "mean_difference": 0.15, "mean_absolute_difference_as_percent_of_the_mean_size": 37.2, "mean_absolute_difference_in_changes_between_members_as_percent_of_their_mean_size": 73.3}, "HSE06-D3 against r²SCAN+rVV10": {"on_each_member's_sign": {"agree": 3, "disagree": 0}, "on_each_pair's_order": {"agree": 2, "disagree": 0, "too_close_to_tell": 1}, "mean_difference": -0.08, "mean_absolute_difference_as_percent_of_the_mean_size": 19.8, "mean_absolute_difference_in_changes_between_members_as_percent_of_their_mean_size": 40.0}, "ωB97M-V against r²SCAN+rVV10": {"on_each_member's_sign": {"agree": 3, "disagree": 0}, "on_each_pair's_order": {"agree": 2, "disagree": 0, "too_close_to_tell": 1}, "mean_difference": -0.0367, "mean_absolute_difference_as_percent_of_the_mean_size": 9.1, "mean_absolute_difference_in_changes_between_members_as_percent_of_their_mean_size": 6.7}}}]}